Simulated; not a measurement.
{"formula": "Na4CuPoO6", "space_group": "C2/c", "property": "magnetic ground state among collinear orders", "method": {"name": "r²SCAN", "program": "dft", "known_error": "On insulators without a U in our tests, it told rightly whether a magnet has a net moment or is an antiferromagnet in 124 of 135, missed measured ordered moments by 0.4 μB on average, and gave an order to 9 of 22 that really have none."}, "notes": ["The moments are spins alone, and a site's is that within a sphere whose radius is about 0.4 of its atom's shortest bond.", "A label such as O1 counts that element's sites, in the structure's order.", "The values with spin–orbit coupling rest on a further run, with no atom moved and the spins started along c. All the others leave it out.", "Nearly all the compounds of Po from which the hull is built are copies of like elements' compounds, so a missing competing phase is likelier than usual."], "caution": "Some of these results are doubtful; see the notes after them.", "values": {"magnetic_order": "antiferromagnetic", "kind_of_order_is_decided_in_this_method": true, "net_moment_μB_per_formula_unit": 0.0, "site_moments_μB": {"Cu": [0.64, -0.64], "O1": [0.1, -0.1], "O3": [0.08, -0.08]}, "with_spin_orbit": {"sizes_of_spin_moments_μB": {"Cu": 0.63}}, "without_it_on_the_same_k_points": {"sizes_of_spin_moments_μB": {"Cu": 0.64}}, "list_of_orders": [{"order": "the ground state's order (spins opposed in all of the Cu–Cu pairs at 5.40 Å, none at 5.73 Å and all at 5.77 Å)", "energy_meV_per_magnetic_atom": -1.3}, {"order": "spins opposed in half of the Cu–Cu pairs at 5.40 Å, all at 5.73 Å and half at 5.77 Å", "energy_meV_per_magnetic_atom": -0.9}, {"order": "spins opposed in half of the Cu–Cu pairs at 5.40 Å, none at 5.73 Å and all at 5.77 Å", "energy_meV_per_magnetic_atom": -0.9}, {"order": "spins opposed in all of the Cu–Cu pairs at 5.40 Å, none at 5.73 Å and none at 5.77 Å", "energy_meV_per_magnetic_atom": -0.8}, {"order": "parallel spins", "energy_meV_per_magnetic_atom": 0}]}, "structure": {"cell": {"a": 5.727, "b": 10.026, "c": 10.642, "beta": 104.03}, "sites": [["Na", "4e", 0, 0.2264, 0.25], ["Na", "4e", 0, 0.5667, 0.25], ["Na", "8f", 0.2436, 0.4132, 0.5009], ["Cu", "4c", 0.25, 0.25, 0], ["Po", "4e", 0, 0.8972, 0.25], ["O", "8f", 0.0713, 0.2496, 0.622], ["O", "8f", 0.114, 0.0393, 0.1464], ["O", "8f", 0.1613, 0.379, 0.1211]], "relaxed_in": "r²SCAN", "starting_structure": "a guess, made by putting other elements into another crystal's structure, with its cell estimated from like compounds, by learned potentials and a fit to DFT's volumes"}, "ground_state": {"method": "r²SCAN", "program": "dft", "energy_above_hull_meV_per_atom": 0}, "notes_on_the_results": {"notes": ["By their coarse meshes of k-points, the list's energies can be several meV off.", "Spins are opposed in all of the Cu–Cu pairs at 5.40 Å and in none at 5.73 Å. The spins form alternating (011) layers, 3.6 Å apart.", "This is the lowest state found from ten collinear starts. The list's distances and energies, per Cu, are from rougher runs with fewer k-points, on the structure relaxed from parallel spins. With the full k-points, and relaxed only where that promised a gain, this state lies 1.3 meV per Cu below parallel spins. Relaxing this order promised next to no gain, so its structure is the one to which the parallel start relaxed. The list leaves out further states, from −0.7 up.", "Without a U, the gap in r²SCAN of a compound with moments on an open d shell can be several times too narrow."]}}